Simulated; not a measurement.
{"film": "amorphous InGaZnO₄ of low density (5.24 g/cm³)", "defect": "an oxygen vacancy", "series": "Oxygen vacancies in amorphous InGaZnO₄ of low density (5.24 g/cm³), from site to site", "method": "Plane-wave PAW DFT in our DFT code, at the one k-point (¼, ¼, ¼) and at the film's own fixed lattice. r²SCAN found the structures, with the middle of a smooth cutoff at 330 eV in the searches and then at 540 eV. HSE06, DD-PBE0 and HISS are single points at those structures, at 510 eV. DD-PBE0 has 1/ε∞ = 0.307 of exact exchange, by the film's calculated ε∞, and HISS is a double range-separated hybrid. An even number of electrons was relaxed without spin, and then tested for a lower magnetic state in r²SCAN, but in the hybrids only at saddles with a narrow gap. \"HSE06, relaxed\" is no single point, but has each structure converged again in HSE06. At each charge DFT relaxed starting structures about the site, and for a full shell that stayed there a learned potential proposed more. The lowest form at the site was taken, which needn't be the lowest in the cell. Where hops were searched, it then settled, step by step, into any lower minimum that it reaches with its electrons kept, either over less than 0.2 eV or, if that minimum is no hop away, by a way no higher than its lowest hop. Values are for the settled form unless they say otherwise. A vacancy lies at that O site of the perfect film which is left over when all O are matched to those by the least movement, so it can move while trapped electrons stay on some of the same metals. An ionised one often settles at another site, and its main level then includes that move. Annealing, which wasn't done, would let an ionised one find lower sites and the glass close up further about it, and so raise its levels. A hop moves an O or H by over 1.5 Å to another site, or changes what an H is bonded to. It keeps any trapped electrons at every minimum and saddle on its way, and in r²SCAN has a barrier back of at least 0.15 eV. Its barrier is r²SCAN's highest saddle over the start, with no zero-point energy or correction for images. Where it has several, those within 0.1 eV of that one were tested too, and some lower ones, as where its prefactor is large. Its rate adds the waiting time over any of them that lengthens the wait by a quarter or more in some method. An untested one may still be the slowest. A rate is along that one way, and counts no time in any minimum but the start. A hop's end may fall further. A single hop may be undone, so these aren't the activation energies of diffusion. Climbing-image nudged elastic bands (NEBs) ran towards the likeliest neighbouring minima. A saddle was sought at each hump, and any that converged was relaxed down both sides, until saddles, or NEBs with no hump, joined the two ends, or a few rounds had run. The lowest hops found are given, with each sort of end in turn. Rates are from harmonic transition-state theory with quantum modes and no thermal expansion, times Skodje and Truhlar's tunnelling factor for a parabolic barrier. A prefactor is one saddle's rate divided by exp(−barrier/kT), so it includes the zero-point energy, which the barrier leaves out. Every method's rate has r²SCAN's prefactor, in which any other mode within 15 cm⁻¹ of zero counts as 15. The modes are the whole cell's, at the lower cutoff. Structures and charges are r²SCAN's. In, Ga and Zn count as bonded to O within 2.65, 2.35 and 2.5 Å, and to H within 2.45, 2.2 and 2.25. A bond to O is broken or made if it passes that by 0.15 Å on both sides. Coordinates are in Å from the O, the vacant site, the H or the middle of two H.", "film's_making": "The film is modelled by 8 cubic, periodic and stoichiometric cells of 168 atoms, with no surface and no hydrogen of their own. A learned potential cooled each from a melt, at 10 K/ps from 1,900 to 700 K, in a swollen box that it then released, which left it less dense, with wider voids. r²SCAN relaxed the cells to zero pressure, though a cube keeps a shear stress of about 1 GPa, and aged them: it put a vacancy (neutral, and +2) or a proton at each O, or a hydride beside each metal atom, relaxed, undid that and relaxed again, and kept any form that was over 0.04 eV lower with no O–O or metal–metal bond. A wider search can still find lower ones. A sputtered or ALD film isn't made so, and its structure may differ.", "known_errors": "At 34 sites r²SCAN's search was repeated with twice the effort and another seed. Of their 50 lowest barriers, 37 stayed within 0.05 eV. The rest moved by a median of 24%, and three several-fold, mostly as the defect began in another form. At the full cutoff and with opposite finite differences, 12 hops' r²SCAN prefactors moved by 0.08 of a decade (root mean square; 20%), but the harmonic approximation itself wasn't tested. Converged again in cells eight times as large, in r²SCAN at the lower cutoff, 61 barriers moved by 0.10 eV (root mean square; 12% of their mean), and most where the defect rearranges the film widely. Nine more had saddles whose filled level lay over r²SCAN's conduction edge or within 0.3 eV of it, and at least four of those ionised. Even with their electrons kept at the defect, the nine fell by 25% on average (17% in HSE06 at those structures), and two by over 75%. At the same structures, 31 r²SCAN barriers differed in VASP by 0.05 eV (root mean square; 6%). Against the RPA at the same structures, 36 barriers of defects with H were on average 12% lower in r²SCAN, and 7 to 8% in HSE06 and DD-PBE0, while HISS's scattered by 12%. For 24 of bare vacancies, the root mean square difference was 5% in HSE06 and DD-PBE0, 10% in r²SCAN and 14% in HISS. ", "lab_check": "We found no measured barrier or rate that is known to be this defect's, so these values are unchecked. Models of films' anneals and transistors' drift that were built on like calculations have missed their tests against measurements.", "cell": {"atoms": "In24 Ga24 Zn24 O96", "side_Å": 13.43, "film's_density_g/cm³": 5.24}, "site": "cell 7, site 142 (Ga2Zn2), an O that was chosen at random, apart from its cell's others", "charges": [{"charge": "+2", "start": {"vacant_O_site_in_the_perfect_film": {"its_metals_(and_how_many_O_each_has)": "Ga at 1.86 Å (4 O), Ga at 1.90 Å (4 O), Zn at 2.03 Å (4 O), Zn at 2.27 Å (4 O)", "Bader_charge_e": -1.33, "electron's_potential_energy_over_the_mean_at_O_eV": -0.65}}, "search": "12 relaxations at neighbouring places, 53 NEBs and 49 saddles", "hops": [{"hop": "the vacancy moves", "saddles_on_the_way": 2, "film's_change": {"furthest_move": "O by 2.83 Å", "move_over_0.5_Å": "23 O, 6 In, 12 Zn and 3 Ga", "bonds_broken": "5 In–O, 1 Ga–O and 10 Zn–O", "bonds_made": "6 In–O, 1 Ga–O and 10 Zn–O"}, "saddle": {"its_unstable_mode_moves_most": "O", "moving_O's_metals": "Ga at 1.80 Å (4 O), Zn at 1.95 Å (4 O)", "atoms_within_3.5_Å_of_the_moving_O_xyz": "O 0.00 0.00 0.00; Ga -0.52 1.16 -1.28; Zn 0.81 -1.70 -0.49; Ga -1.40 -1.20 1.60; O -0.61 -2.44 0.54; O 2.72 -0.45 0.67; O 1.16 1.86 -1.84; In 2.57 0.54 -1.19; O -1.92 0.51 2.16; O -1.73 2.41 -0.71; O -1.05 0.38 -2.90; O 0.67 -2.06 -2.39; Zn -2.77 1.71 0.74; Ga 2.37 -0.08 2.47", "imaginary_wavenumber_cm⁻¹": 114}, "end": {"metals_about_the_emptied_site": "InZn2"}, "end_over_the_start_eV": {"r²SCAN": -0.22, "HSE06": -0.13, "DD-PBE0": -0.08, "HISS": -0.02, "HSE06, relaxed": -0.12}, "barrier_eV": {"r²SCAN": 1.23, "HSE06": 1.31, "DD-PBE0": 1.36, "HISS": 1.44, "HSE06, relaxed": 1.33}, "barrier's_range_across_methods": {"eV": 0.21, "percent_of_their_mean": 16}, "zero-point_change_eV": -0.04, "rates": {"100 °C": {"prefactor_THz": 44.0, "log10_of_the_rate_per_second": {"r²SCAN": -2.9, "HSE06": -4.1, "DD-PBE0": -4.8, "HISS": -5.7, "HSE06, relaxed": -4.3}, "range_in_decades": 2.8}, "250 °C": {"prefactor_THz": 40.0, "log10_of_the_rate_per_second": {"r²SCAN": 1.8, "HSE06": 1.0, "DD-PBE0": 0.5, "HISS": -0.2, "HSE06, relaxed": 0.8}, "range_in_decades": 2.0}, "400 °C": {"prefactor_THz": 39.0, "log10_of_the_rate_per_second": {"r²SCAN": 4.4, "HSE06": 3.8, "DD-PBE0": 3.4, "HISS": 2.8, "HSE06, relaxed": 3.6}, "range_in_decades": 1.6}}}, {"hop": "the vacancy moves", "saddles_on_the_way": 1, "film's_change": {"furthest_move": "O by 1.91 Å", "move_over_0.5_Å": "10 O, 3 In, 5 Zn and 1 Ga", "bonds_broken": "3 In–O, 1 Ga–O and 3 Zn–O", "bonds_made": "6 In–O, 1 Ga–O and 3 Zn–O"}, "saddle": {"its_unstable_mode_moves_most": "O", "moving_O's_metals": "Ga at 1.78 Å (4 O), Zn at 1.91 Å (4 O)", "atoms_within_3.5_Å_of_the_moving_O_xyz": "O 0.00 0.00 0.00; Ga 0.18 -1.75 0.29; Zn -1.27 1.22 -0.73; Ga 0.99 0.67 -2.49; O -0.13 2.01 -2.14; O 2.40 -0.20 -1.89; O 1.00 -2.11 1.98; O 1.06 -2.79 -0.90; O -1.31 -2.78 0.61; In 1.24 -0.23 2.87; O -2.29 2.23 0.63; O -2.86 -0.53 1.74", "imaginary_wavenumber_cm⁻¹": 134}, "end": {"metals_about_the_emptied_site": "In2Ga"}, "end_over_the_start_eV": {"r²SCAN": 0.97, "HSE06": 1.09, "DD-PBE0": 1.11, "HISS": 1.16, "HSE06, relaxed": 1.11}, "barrier_eV": {"r²SCAN": 1.56, "HSE06": 1.68, "DD-PBE0": 1.7, "HISS": 1.75, "HSE06, relaxed": 1.7}, "barrier's_range_across_methods": {"eV": 0.19, "percent_of_their_mean": 11}, "zero-point_change_eV": -0.04, "rates": {"100 °C": {"prefactor_THz": 22.0, "log10_of_the_rate_per_second": {"r²SCAN": -7.7, "HSE06": -9.4, "DD-PBE0": -9.7, "HISS": -10.3, "HSE06, relaxed": -9.7}, "range_in_decades": 2.5}, "250 °C": {"prefactor_THz": 20.0, "log10_of_the_rate_per_second": {"r²SCAN": -1.7, "HSE06": -2.9, "DD-PBE0": -3.1, "HISS": -3.5, "HSE06, relaxed": -3.1}, "range_in_decades": 1.8}, "400 °C": {"prefactor_THz": 20.0, "log10_of_the_rate_per_second": {"r²SCAN": 1.6, "HSE06": 0.7, "DD-PBE0": 0.6, "HISS": 0.2, "HSE06, relaxed": 0.5}, "range_in_decades": 1.4}}}, {"hop": "the vacancy moves", "saddles_on_the_way": 2, "at_the_highest": "a rearrangement on the way", "film's_change": {"furthest_move": "O by 2.24 Å", "move_over_0.5_Å": "21 O, 8 In, 12 Zn and 2 Ga", "bonds_broken": "6 In–O, 2 Ga–O and 10 Zn–O", "bonds_made": "7 In–O, 1 Ga–O and 7 Zn–O"}, "saddle": {"its_unstable_mode_moves_most": "O", "moving_O's_metals": "Zn at 1.78 Å (4 O), In at 1.97 Å (4 O)", "atoms_within_3.5_Å_of_the_moving_O_xyz": "O 0.00 0.00 0.00; Zn 0.05 1.47 -0.99; In -0.26 -1.00 1.67; O -0.58 0.36 -2.84; O 0.06 -2.92 1.05; O -2.41 -1.32 1.57; Ga -3.18 -0.33 0.09; O 0.37 -0.26 3.45", "imaginary_wavenumber_cm⁻¹": 120}, "end": {"metals_about_the_emptied_site": "InGaZn"}, "end_over_the_start_eV": {"r²SCAN": 1.29, "HSE06": 1.36, "DD-PBE0": 1.44, "HISS": 1.54, "HSE06, relaxed": 1.38}, "barrier_eV": {"r²SCAN": 1.73, "HSE06": 1.82, "DD-PBE0": 1.9, "HISS": 2.03, "HSE06, relaxed": 1.83}, "barrier's_range_across_methods": {"eV": 0.3, "percent_of_their_mean": 16}, "zero-point_change_eV": -0.06, "other_saddles_that_slow_it": [{"over_r²SCAN's_highest_eV": {"r²SCAN": -0.08, "HSE06": -0.1, "DD-PBE0": -0.1, "HISS": -0.13}, "imaginary_wavenumber_cm⁻¹": 97, "zero-point_change_eV": -0.03, "prefactor_THz": {"100 °C": 8.5, "250 °C": 7.8, "400 °C": 7.5}}], "rates": {"100 °C": {"prefactor_THz": 420.0, "log10_of_the_rate_per_second": {"r²SCAN": -9.5, "HSE06": -10.5, "DD-PBE0": -11.5, "HISS": -13.1, "HSE06, relaxed": -10.6}, "range_in_decades": 3.6}, "250 °C": {"prefactor_THz": 350.0, "log10_of_the_rate_per_second": {"r²SCAN": -3.1, "HSE06": -3.8, "DD-PBE0": -4.5, "HISS": -5.6, "HSE06, relaxed": -3.9}, "range_in_decades": 2.5}, "400 °C": {"prefactor_THz": 320.0, "log10_of_the_rate_per_second": {"r²SCAN": 0.4, "HSE06": -0.1, "DD-PBE0": -0.6, "HISS": -1.5, "HSE06, relaxed": -0.1}, "range_in_decades": 1.9}}, "notes": ["Its rates count the other saddle given too, while the barrier and the prefactor beside them are those of r²SCAN's highest alone. A height over it is from single points at both saddles, as the search left them, with spin tested only at a narrow gap. Relaxed HSE06 takes HSE06's."]}, {"hop": "the vacancy moves", "saddles_on_the_way": 1, "film's_change": {"furthest_move": "O by 2.39 Å", "move_over_0.5_Å": "19 O, 4 In, 2 Ga and 4 Zn", "bonds_broken": "5 In–O, 2 Ga–O and 4 Zn–O", "bonds_made": "9 In–O, 1 Ga–O and 4 Zn–O"}, "saddle": {"its_unstable_mode_moves_most": "O", "moving_O's_metals": "Ga at 1.72 Å (3 O), Zn at 1.84 Å (4 O)", "atoms_within_3.5_Å_of_the_moving_O_xyz": "O 0.00 0.00 0.00; Ga 1.51 -0.57 -0.57; Zn -0.79 -0.02 1.67; O -2.64 -0.27 0.63; Zn -2.12 -1.86 -0.49; O 1.36 -0.83 -2.38; O -1.93 -0.69 -2.04; Zn -0.24 0.20 -2.96; Ga -2.93 0.53 -1.04; O 3.05 -1.03 0.15; O 0.27 -1.07 3.08; O 0.73 1.96 -2.68", "imaginary_wavenumber_cm⁻¹": 91}, "end": {"metals_about_the_emptied_site": "InGaZn"}, "end_over_the_start_eV": {"r²SCAN": 0.78, "HSE06": 0.95, "DD-PBE0": 0.93, "HISS": 1.0}, "barrier_eV": {"r²SCAN": 1.97, "HSE06": 2.13, "DD-PBE0": 2.13, "HISS": 2.21, "HSE06, relaxed": 2.15}, "barrier's_range_across_methods": {"eV": 0.24, "percent_of_their_mean": 11}, "zero-point_change_eV": -0.03, "rates": {"100 °C": {"prefactor_THz": 22.0, "log10_of_the_rate_per_second": {"r²SCAN": -13.3, "HSE06": -15.5, "DD-PBE0": -15.5, "HISS": -16.6, "HSE06, relaxed": -15.7}, "range_in_decades": 3.2}, "250 °C": {"prefactor_THz": 21.0, "log10_of_the_rate_per_second": {"r²SCAN": -5.7, "HSE06": -7.2, "DD-PBE0": -7.2, "HISS": -8.0, "HSE06, relaxed": -7.4}, "range_in_decades": 2.3}, "400 °C": {"prefactor_THz": 20.0, "log10_of_the_rate_per_second": {"r²SCAN": -1.5, "HSE06": -2.7, "DD-PBE0": -2.7, "HISS": -3.3, "HSE06, relaxed": -2.8}, "range_in_decades": 1.8}}, "notes": ["At the end, relaxing in HSE06 led to another structure, with a move of 0.9 Å, so that has no value."]}]}, {"charge": "0", "start": {"vacant_O_site_in_the_perfect_film": {"its_metals_(and_how_many_O_each_has)": "Ga at 1.86 Å (4 O), Ga at 1.90 Å (4 O), Zn at 2.03 Å (4 O), Zn at 2.27 Å (4 O)", "Bader_charge_e": -1.33, "electron's_potential_energy_over_the_mean_at_O_eV": -0.65}, "trapped_electrons": {"of_the_highest_filled_level": "Ga with 3 O has 20% (and gains 0.66 e), Ga with 3 O has 17% (and gains 0.55 e)", "closest_of_those_metals": "Ga–Ga at 2.57 Å, against 3.29 in the perfect film"}}, "search": "13 relaxations at neighbouring places, 22 NEBs and 26 saddles", "ionising": "It can give electrons to the conduction band. In r²SCAN the lowest such way found has its top 1.16 eV over the start. That is only an upper bound, and has no rate, since the band lies well over its true edge at this k-point. That way is lower than any hop that was found at this charge, so in r²SCAN it would probably ionise first.", "hops": [{"hop": "the vacancy moves", "saddles_on_the_way": 3, "film's_change": {"furthest_move": "O by 3.47 Å", "move_over_0.5_Å": "1 O, 2 Zn and 1 Ga", "bonds_broken": "1 In–O, 1 Ga–O and 5 Zn–O", "bonds_made": "2 Ga–O and 5 Zn–O"}, "saddle": {"its_unstable_mode_moves_most": "O", "moving_O's_metals": "Ga at 1.83 Å (3 O), Ga at 1.85 Å (4 O), Zn at 2.20 Å (5 O)", "atoms_within_3.5_Å_of_the_moving_O_xyz": "O 0.00 0.00 0.00; Ga -1.06 0.88 -1.21; Ga -0.73 -0.85 1.48; Zn 1.66 -1.43 -0.10; O 0.66 -2.06 1.44; O -0.21 0.71 -2.84; O 1.38 -1.76 -1.99; O -1.22 2.70 -0.74; O -1.02 0.30 2.87; O 3.14 -0.24 0.82; Zn -3.36 -0.18 -0.64; O -2.19 -2.00 1.72", "imaginary_wavenumber_cm⁻¹": 148}, "end": {"trapped_electrons": {"of_the_highest_filled_level": "In with 3 O has 28% (and gains 0.82 e), Zn with 4 O has 15% (and gains 0.24 e)", "closest_of_those_metals": "In–Zn at 2.57 Å, against 2.96 in the perfect film"}, "metals_about_the_emptied_site": "InGaZn"}, "end_over_the_start_eV": {"r²SCAN": -1.3, "HSE06": -1.23, "DD-PBE0": -1.26, "HISS": -1.28}, "barrier_eV": {"r²SCAN": 1.43, "HSE06, relaxed": 1.77}, "barrier's_range_across_methods": {"eV": 0.34, "percent_of_their_mean": 21}, "zero-point_change_eV": -0.08, "notes": ["At the saddle, in HSE06, DD-PBE0 and HISS, the electrons lie in the conduction band, so there is no value.", "At the saddle, in r²SCAN and relaxed HSE06, the highest filled level lies over the conduction edge or within 0.3 eV of it, so in a larger cell the band may take its electrons.", "At the saddle, in HSE06, DD-PBE0 and HISS, two electrons are unpaired, though the structure was found without spin.", "At the saddle, the program warns of gap_may_close in HSE06, DD-PBE0, HISS and relaxed HSE06.", "At the end, relaxing in HSE06 led to another structure, with a move of 0.6 Å, so that has no value."]}]}], "note_on_the_runs": "A run of rough relaxations has up to four, with the time of all and the steps of the longest.", "run_times": ["rough r²SCAN relaxations of a search, in our DFT code, 7 runs (167 atoms): 53 to 498 s each on 8 vCPUs (AMD EPYC).", "rough r²SCAN bands, with their saddles and descents, in our DFT code, 73 runs (167 atoms): 77 to 2,604 s each on 8 vCPUs (AMD EPYC, Intel Xeon).", "r²SCAN saddle search and single point, in our DFT code, 6 runs (167 atoms): 203 to 654 s each on 8 vCPUs (AMD EPYC, Intel Xeon).", "single points in HSE06, DD-PBE0, HISS, with the search for lower states, in our DFT code, 2 runs (167 atoms): 40 to 42 s each on one H100.", "HSE06 saddle search and single point, in our DFT code (167 atoms): 32 s on one H100.", "r²SCAN relaxation and single point, in our DFT code, 5 runs (167 atoms): 245 to 859 s each on 8 vCPUs (AMD EPYC, Intel Xeon).", "HSE06 relaxation and single point, in our DFT code (167 atoms): 24 s on one H100.", "the whole cell's rough r²SCAN force constants, by finite differences, in our DFT code, 5 runs (167 atoms): 163 to 205 s each on one H200.", "the whole cell's rough r²SCAN force constants, by finite differences, in our DFT code, 3 runs (167 atoms): 186 to 203 s each on one H100.", "single points in HSE06, DD-PBE0, HISS, with the search for lower states, in our DFT code, 8 runs (167 atoms): 39 to 218 s each on one H200.", "HSE06 saddle search and single point, in our DFT code, 4 runs (167 atoms): 28 to 46 s each on one H200.", "HSE06 relaxation and single point, in our DFT code, 4 runs (167 atoms): 22 to 26 s each on one H200.", "rough r²SCAN bands, with their saddles and descents, in our DFT code, 2 runs (167 atoms): 550 to 849 s each on 4 vCPUs (AMD EPYC).", "single points in r²SCAN, HSE06, DD-PBE0, HISS, with the search for lower states, in our DFT code, 2 runs (167 atoms): 41 to 42 s each on one H100."]}